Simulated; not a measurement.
{"formula": "CmTeF", "space_group": "P4/nmm", "property": "orbital make-up of the electronic states", "method": {"name": "r²SCAN, with Löwdin's projections of the states", "program": "our DFT code", "known_error": "In our tests on 61 crystals, our DFT code and VASP agreed within 0.05 eV on a centre and 1 point on a share nine times in ten, but another choice of orbitals often changes a share by 10 to 60% of itself, and typically moves a centre by 0.1 eV, or by 0.3 for an early metal's d and 0.7 for a metal's p."}, "notes": ["Our DFT code projects the states on free atoms' orbitals, made orthogonal by Löwdin's method, and our own script averages over energy, so counts and shares are approximate.", "A shell's centre is the mean energy of the middle 80% of its filled states, over all its element's atoms, and its marks are the means around their 10% and 90% points. Its count includes its share of the bonds, so a formally empty shell has one too.", "What a shell has below the lowest energy that is counted, as in the 2s bands of N, O and F, is left out, so its count can be short.", "Energies are from the valence-band top, and states are counted down to −12 eV, or −17 for Te 5s. A shell may have gaps between its marks, so its centre is a mean and needn't be a level. Weight in a distant band can pull a mark far out, and the centre too.", "In reality the 5f states of Cm are much changed by spin–orbit coupling and by correlation, which are left out, so their figures are only a rough guide.", "The shares of the highest filled and the lowest empty state are means over any states that are degenerate with them. Those within 0.3 eV can differ, since a flatter band nearby can outweigh that state.", "The rest of the states lies in shells that aren't named, such as most elements' outer s, or in no orbital, as between the atoms. Most metals' empty p shells aren't projected on, so their neighbours' counts and shares take in part of that weight.", "The d shell of Cm is wide enough to take in part of the neighbours' states, so its weight in the filled states can be too high.", "These states are calculated without spin–orbit coupling, which would split Te 5p.", "The remaining notes are on the crystal's structure and ground state.", "Nearly all the compounds of Cm from which the hull is built are copies of like elements' compounds, so a missing competing phase is likelier than usual.", "With spin–orbit coupling a gap in r²SCAN is usually too narrow, so it needn't be nearer the real one than the gap without.", "r²SCAN can choose the wrong magnetic order, or give one to a crystal that really has none."], "values": {"filled_shells": {"Cm 6d": {"electrons_per_atom": 1.6, "centre_eV": -4.0, "lower_mark_eV": -10.0, "upper_mark_eV": -0.9}, "Cm 5f": {"electrons_per_atom": 7.1, "centre_eV": -3.58, "lower_mark_eV": -3.8, "upper_mark_eV": -3.2}, "Te 5s": {"electrons_per_atom": 1.7, "centre_eV": -10.59, "lower_mark_eV": -11.3, "upper_mark_eV": -9.0}, "Te 5p": {"electrons_per_atom": 4.4, "centre_eV": -2.11, "lower_mark_eV": -3.8, "upper_mark_eV": -0.7}, "F 2p": {"electrons_per_atom": 5.5, "centre_eV": -6.73, "lower_mark_eV": -7.3, "upper_mark_eV": -5.7}}, "shares_within_0.3_eV_of_the_valence_band_top_percent": {"Te 5p": 74, "Cm 6d": 11, "Cm 5f": 9, "F 2p": 2, "Te 5s": 1, "the rest": 3}, "shares_within_0.3_eV_of_the_conduction_band_bottom_percent": {"Cm 6d": 51, "Cm 5f": 39, "Te 5p": 1, "F 2p": 1, "the rest": 8}, "shares_of_the_highest_filled_state_percent": {"Te 5p": 77, "Cm 5f": 11, "Cm 6d": 8, "F 2p": 1, "the rest": 2}, "shares_of_the_lowest_empty_state_percent": {"Cm 6d": 66, "Cm 5f": 23, "the rest": 11}}, "structure": {"origin_choice": 2, "cell": {"a": 4.175, "c": 7.591}, "sites": [["Cm", "2c", 0.25, 0.25, 0.1989], ["Te", "2c", 0.25, 0.25, 0.6461], ["F", "2a", 0.75, 0.25, 0]], "relaxed_in": "r²SCAN", "starting_structure": "a guess, made by putting other elements into another crystal's structure, with its cell estimated from like compounds, by learned potentials and a fit to DFT's volumes"}, "ground_state": {"method": "r²SCAN", "program": "our DFT code", "energy_above_hull_meV_per_atom": 48, "magnetic_order": "antiferromagnetic"}, "notes_on_the_results": {"notes": ["The remaining notes are on the crystal's structure and ground state.", "At its size, the gap in r²SCAN is typically 20 to 40% too narrow, by our tests, and can be under half the real one."]}, "run_times": {"this_property": ["Our DFT code, r²SCAN single point with density of states (12 atoms, 72 k-points, 728-point k-mesh for the density of states, spin-polarised): 69 s on 16 vCPUs (Intel Xeon)."]}}